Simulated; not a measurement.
{"property": "cleavage", "host": "PbSe", "host_structure": "rock-salt", "plane": "(1 0 0)", "series": ["The cleavage of rock-salt PbSe", "The cleavage of rock-salt crystals on (1 0 0)"], "definition": "The work of separation is the energy to part the crystal at a cut, per unit area, and so is the sum of the two new faces' energies. The rigid one moves the two sides apart with no atom relaxed, and the traction is its slope with the opening. The cut is the one with the lowest relaxed work that was found in the plane's own cell, and the lowest work also counts any wider cell that was searched. Griffith's toughness is the stress intensity at which a sharp mode-I crack on this plane releases the lowest work, by anisotropic elasticity in plane strain. It is given as a range over the directions of the crack's front. It leaves out lattice trapping and plastic flow, so a ductile metal's real toughness is far higher. The z axis is the plane's normal, so a slab's upper face is (1 0 0).", "method": "r²SCAN in VASP 6.6.1 (a patched build), on 10 atoms that are 15.4 Å thick, in a cell of 4.37 × 4.37 Å, with about 12.5 Å of vacuum once they're apart. The learned potential PET-MAD ranked 2 cuts of the plane's own cell, and searched the lowest for other forms, in 34 relaxations from shakes and bursts of heat. It searched 2 doubled cells and the 2×2 one likewise, for reconstructions and stepped cuts, in 1165 more. r²SCAN then relaxed the starts that are listed, and every value and structure here is DFT's. No atom was added or removed, and a reconstruction of a longer period would be missed. Proposed forms in which a layer peels off were left out, since in a metastable crystal they begin another phase. So were clean faces on which the search's heat or hard shakes had put an atom on another element's site, or sunk one metal below another, which takes diffusion. The slab's middle, with 2 of its atoms, was held as in the crystal. The rest was relaxed on 32 k-points, and the energy is on 72 k-points, with Gaussian smearing of 0.1 eV and, where its faces differ, a dipole correction. A relaxation had that only if the slab has a gap and its two vacuum levels differ by over 1 eV. The closed cell has the same points in the plane, and its cut was opened by lengthening its third vector, with fewer points along that as it opens. All values are from plane waves to 600 eV and the PAW datasets Pb_d_GW and Se_GW (but Pb_d in HSE06). Stresses were corrected for the basis's Pulay stress. Moments, parallel on each face, were tried on the atoms that lose bonds, in the rigid cut and in any low slab with a gap under 0.6 eV. A magnetic state is given if it's over 4 meV lower, so where moments are just setting in, a traction can be too high by a few per cent of the peak. PBEsol and r²SCAN+rVV10 repeated the key energies, and the traction at r²SCAN's peak, as single points on its structures, strained to their own lattices, but for r²SCAN+rVV10, which is on r²SCAN's. HSE06 repeated the relaxed work on the unstrained structures and 16 k-points, with r²SCAN's change to the finer mesh added. The other functionals had the starting moments of r²SCAN's magnetic states, and tried no others. Bader's charges are from critic2. Neighbours are listed out to 3.77 Å, or to 1.22 times the nearest one's distance if that is more, and gaps are those on the k-mesh. There is no spin–orbit coupling, zero-point motion or temperature.", "known_errors": "On the cases calculated so far, the main method missed its check against published measurements, most of them taken from abstracts or at second hand: Griffith's toughness was off by 31% (0.18 MPa√m) at the median of 37 measured planes of brittle crystals, and too low in 25, and the order was right in 92% of the pairs whose measurements differ by over 30%. The plane of lowest toughness was one that is seen to cleave most readily in 36 of 47 crystals. In a sample of planes, a finer k-mesh or a thicker slab moved the work by under 1%, but by 3% where a face reconstructs deeply. Single points in a second code, our DFT code, on the same structures gave most works within 2%, and all within about 4%. With dispersion a slab still attracts its images: twice the vacuum raised such functionals' works by up to 0.013 J/m², which is 3% of a layered crystal's. A harder search of the wider cells was then added wherever a wider form competes, except in metallic elements, but such a plane may have a still lower one. The traction is that of the cut of the lowest rigid work, and on the learned potential another cut's peak is over 10% lower in 4% of planes.", "rigid_work_of_separation_J_per_m2": {"r2SCAN": 0.603, "PBEsol": 0.617, "r2SCAN+rVV10": 0.865}, "relaxed_work_of_separation_J_per_m2": {"r2SCAN": 0.493, "PBEsol": 0.529, "r2SCAN+rVV10": 0.744, "HSE06": 0.392}, "agreement_on_the_lowest_work": "The methods span 0.352 J/m², or 65% of their mean size.", "peak_traction_GPa": {"r2SCAN": 4.43, "PBEsol": 5.03, "r2SCAN+rVV10": 5.3}, "agreement_on_the_traction": "The methods span 0.87 GPa, or 18% of their mean size.", "opening_at_the_peak_r2SCAN_ang": 0.45, "Griffith_toughness_r2SCAN_MPa_sqrt_m": [0.203, 0.206], "stiffness_along_the_normal_r2SCAN_GPa": 128, "cut": {"bonds_broken_in_the_cell": "2 Pb–Se of 3.09 Å", "outermost_atoms": "1 Pb + 1 Se on both faces", "gap_between_its_atomic_planes_ang": 3.09, "bonds_broken_per_nm2": 10.5, "rigid_work_per_broken_bond_r2SCAN_eV": 0.36}, "perfect_crystal_r2SCAN": {"space_group": "Fm-3m (225)", "conventional_cell_to_which_the_indices_refer": {"a_ang": 6.179}, "gap_eV": 0.67, "atoms": [{"element": "Pb", "neighbours_ang": "6 Se at 3.090", "bader_charge_e": 0.95}, {"element": "Se", "neighbours_ang": "6 Pb at 3.090", "bader_charge_e": -0.95}]}, "starts_on_the_coarser_mesh_r2SCAN": [{"start": "the rigid cut", "work_J_per_m2": 0.49, "ended": "as the one given"}, {"start": "a shake of the best", "work_J_per_m2": 0.49}, {"start": "the potential's lowest", "cells": 2, "work_J_per_m2": 0.49}], "relaxed_slab_r2SCAN": {"slab_gap_eV": 1.06, "ionisation_energy_of_the_highest_filled_level_which_may_be_a_surface_state_eV": 4.66, "outermost_atoms_of_either_face": [{"element": "Se", "depth_ang": 0.0, "moved_outwards_ang": -0.1, "moved_sideways_ang": 0.0, "neighbours_ang": "1 Pb at 2.928, 4 Pb at 3.090", "bader_charge_e": -0.95}, {"element": "Pb", "depth_ang": 0.05, "moved_outwards_ang": -0.15, "moved_sideways_ang": 0.0, "neighbours_ang": "1 Se at 2.895, 4 Se at 3.090", "bader_charge_e": 0.94}], "structure": {"cell_ang": [[4.369, 0.0, 0.0], [0.0, 4.369, 0.0], [0.0, 0.0, 24.9]], "atoms_ang": ["Pb 4.369 4.369 6.396", "Se -2.185 2.185 6.347", "Pb 6.554 6.554 9.275", "Se 0.000 4.369 9.291", "Pb 8.739 8.739 12.429", "Se 2.185 6.554 12.429", "Pb 10.923 10.923 15.583", "Se 4.369 8.739 15.567", "Pb 13.108 13.108 18.462", "Se 6.554 10.923 18.511"]}}, "run_times": ["r²SCAN relaxation of the crystal, in VASP (2 atoms): 227 s on 16 vCPUs (AMD EPYC).", "a search of cuts and their faces on the learned potential PET-MAD (10 atoms): 81 s on 16 vCPUs (AMD EPYC).", "r²SCAN relaxation of a slab, in VASP, 3 runs (10 to 20 atoms): 261 to 3,995 s each on 16 vCPUs (AMD EPYC, Intel Xeon).", "r²SCAN relaxation of a slab, from a shake, in VASP (10 atoms): 496 s on 16 vCPUs (Intel Xeon).", "r²SCAN single point of the closed cell, in VASP, 2 runs (10 atoms): 63 to 124 s each on 16 vCPUs (AMD EPYC, Intel Xeon).", "r²SCAN single point of a slab, in VASP, 3 runs (10 atoms): 107 to 505 s each on 16 vCPUs (AMD EPYC, Intel Xeon).", "r²SCAN single point of a partly opened cut, in VASP, 10 runs (10 atoms): 136 to 240 s each on 16 vCPUs (AMD EPYC, Intel Xeon).", "PBEsol relaxation of the crystal, in VASP (2 atoms): 53 s on 16 vCPUs (Intel Xeon).", "PBEsol single point of the closed cell, in VASP (10 atoms): 69 s on 16 vCPUs (Intel Xeon).", "PBEsol single point of a slab, in VASP, 2 runs (10 atoms): 70 to 83 s each on 16 vCPUs (AMD EPYC).", "PBEsol single point of a partly opened cut, in VASP (10 atoms): 94 s on 16 vCPUs (AMD EPYC).", "r²SCAN+rVV10 single point of the closed cell, in VASP (10 atoms): 130 s on 16 vCPUs (AMD EPYC).", "r²SCAN+rVV10 single point of a slab, in VASP, 2 runs (10 atoms): 191 to 249 s each on 16 vCPUs (AMD EPYC, Intel Xeon).", "r²SCAN+rVV10 single point of a partly opened cut, in VASP (10 atoms): 106 s on 16 vCPUs (AMD EPYC).", "HSE06 single point of the closed cell, in VASP (10 atoms): 479 s on 32 vCPUs (AMD EPYC).", "HSE06 single point of a slab, in VASP (10 atoms): 363 s on 32 vCPUs (Intel Xeon).", "a search of faces in a wider cell on the learned potential PET-MAD, 3 runs (20 to 40 atoms): 413 to 1,825 s each on 16 vCPUs (AMD EPYC, Intel Xeon).", "r²SCAN phonons and stiffness of the unstrained crystal, in VASP (32 atoms): 5,444 s on 32 vCPUs (AMD EPYC)."]}